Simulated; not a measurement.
{"formula": "Zr3Ir2Zn3", "space_group": "P-62m", "property": "Bader charges", "method": {"name": "r²SCAN, with Bader's analysis of the density", "program": "our DFT code", "known_error": "In our tests on over 100 crystals, our DFT code's and VASP's mean charges of an element differed by 0.01 e in the median, and by about 0.3 e at most, in perchlorates, where our DFT code's match a calculation with all the electrons."}, "notes": ["A Bader charge is not an oxidation state: in a salt it's usually smaller, and in an alloy it also counts how the atoms share the space.", "Our own script averages the atoms' charges, and gives any maximum of the density on a bond between two like atoms of a non-metal or metalloid to those atoms.", "Electrons between the atoms, as in an electride, count as an atom's unless the density has a maximum there.", "The values leave out spin–orbit coupling."], "values": {"mean_charges_e": {"Zr": 1.62, "Ir": -1.91, "Zn": -0.34}, "mean_basin_volumes_Å3": {"Zr": 14.1, "Ir": 23.7, "Zn": 18.6}}, "structure": {"cell": {"a": 7.052, "c": 3.378}, "sites": [["Zr", "3f", 0.4154, 0, 0], ["Ir", "2d", "1/3", "2/3", 0.5], ["Zn", "3g", 0.7758, 0, 0.5]], "relaxed_in": "r²SCAN", "starting_structure": "a guess, made by putting other elements into a known structure and scaling its cell"}, "ground_state": {"method": "r²SCAN", "program": "our DFT code", "energy_above_hull_meV_per_atom": 113, "magnetic_order": "none"}, "run_times": {"this_property": ["Our DFT code, r²SCAN single point with Bader charges (8 atoms, 735 k-points): 32 s on 4 vCPUs (Intel Xeon)."]}}